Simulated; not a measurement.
{"material": "Cmcm TaB(010) on R-3c Cr₂O₃(01-12)", "family": "metals on semiconductors and insulators", "design": {"substrate": "Cr2O3", "film": "TaB", "fit": 1}, "method": "One abrupt interface between two stoichiometric slabs in vacuum, at 0 K, with the film strained to the substrate. Indices are on the axes of each space group's standard setting. Each crystal was relaxed beforehand in r²SCAN+rVV10 in VASP. The learned potential PET-MAD ranked its faces and endings, and with D3 chose the arrangement, and but for magnetic metals and some other magnets set the film's thinning and inner displacements and each slab's far face, which DFT holds as they are. r²SCAN+rVV10 in our DFT code (PAW, 480 eV, dipole correction) relaxed up to 6 Å on each side of the interface, and the same atoms of each slab alone, for up to three pairs of endings. The values are those of the pair with the highest work of separation less the cost of its two cuts, which is the potential's less what the bare slabs gain in DFT. Band edges are those of the unstrained bulk crystals in HSE06, plus any spin–orbit shift from r²SCAN in VASP, lined up by the atoms' potentials in each slab's middle, and followed to the interface along any field there.", "check_against_measurements": {"summary": "The barriers were compared with published measurements on 249 pairs, whatever face was measured and with a pair's two barriers related by its measured gap, and were 0.45 eV off for electrons and 0.53 for holes (root mean square), with the largest misses on wide gaps. Their differences between two substrates under one metal beat predicting none, though for electrons only narrowly without the gaps of over 5 eV, but those between two metals on one substrate didn't: they were 0.44 eV off against 0.38, though 70% of those measured at 0.2 eV or more had the right sign. The works were compared with those of 62 pairs, mostly from liquid drops on ceramics or glass and then raised by 28% (the median by which the solid metals' calculated surface energies exceed their liquids' measured surface tensions), and were 0.76 J/m² too high on average, most of all on nitrides, SiC and diamond, and their differences were worse than predicting none (1.04 against 0.54 J/m²). The dipole is unchecked. Where two metals' barriers were calculated to differ by 0.65 eV or more, the measured difference was typically a third of that, so a ranking of metals is the calculation's, and may not hold in real contacts. The 25 electron barriers that were calculated at 0.6 eV or less, with 1.5 eV or more for holes, were 0.5 eV too low on average. About a fifth of the library was added after this comparison: most of its magnets, ordered alloys and semimetals, every crystal of over 24 atoms, and those with Pr, Nd or a noble gas. Eleven electron barriers with those metals, seven of them Cr's, were then 0.77 eV off, or 0.43 without Cr on BN, which was 2.2 eV too low. Three more were stopped unfinished.", "properties": {"electron barrier": {"bar": "missed, with an error in a change of substrate of 0.63 eV, against a bar of 0.40 and 1.31 for predicting no change", "least_change_taken_as_resolved": "0.65 eV"}, "hole barrier": {"bar": "missed, with an error in a change of substrate of 0.80 eV, against a bar of 0.40 and 1.71 for predicting no change", "least_change_taken_as_resolved": "0.8 eV"}}, "failed": {"a barrier's change between two metals on one substrate": "an error of 0.44 eV, against a bar of 0.40 and 0.38 for predicting no change", "work of separation": "an error in a change of 1.04 J/m², against a bar of 0.45 and 0.54 for predicting no change"}}, "known_limit": "Against measurements of liquid metals on crystals with a gap, this method's works of separation did worse than predicting no change. They are those of ideal, clean faces, and can be many times the measured ones, above all on diamond, SiC and nitrides. Our DFT code often warns that a k-mesh, which is shifted off Γ, lacks the crystal's symmetry. For 107 bulk crystals with that warning, the HSE06 gaps were within 0.1 eV of VASP's. Its effect on the slabs is untested.", "warnings": ["HSE06 can miss a magnet's gap by over 1 eV. It makes those of iron(III)'s and chromium(III)'s oxides too wide, and those of manganese(II)'s compounds too narrow.", "Nothing tests how far the two crystals would react in time, or whether this interface could be grown. Other faces, endings or oxygen contents can give very different values."], "substrate": {"formula": "Cr2O3", "space_group": "R-3c", "lattice_lengths_A": [4.943, 4.943, 13.626], "face": "(01-12)", "cells_in_the_ending": 1, "outer_planes_before_relaxing": "O₂, Cr₂ at 0.4 Å, O₂ at 1.1 Å, Cr₂ at 1.8 Å", "on_the_relaxed_bare_face": "each element's outermost atom lies at a depth of 0.0 Å for O and 0.5 Å for Cr", "space_group_note": "The group is that without the spins. The cell was relaxed in a magnetic order of lower symmetry.", "hse06_gap_eV": 4.54, "r2scan_rvv10_gap_without_spin_orbit_coupling_eV": 2.59, "spin_orbit_coupling_included": false, "bare_ionisation_energy_eV": 6.88, "bare_electron_affinity_eV": 2.33}, "film": {"formula": "TaB", "space_group": "Cmcm", "lattice_lengths_A": [3.273, 8.664, 3.15], "face": "(010)", "cells_in_the_ending": 1, "outer_planes_before_relaxing": "Ta, B at 0.7 Å, B at 1.8 Å, Ta at 2.5 Å", "on_the_relaxed_bare_face": "each element's outermost atom lies at a depth of 0.0 Å for Ta and 0.7 Å for B", "note": "The lattice lengths are the unstrained crystal's, and the bare levels the strained film's.", "bare_work_function_eV": 4.26}, "fit": "5 cells of TaB(010) on 2 of Cr₂O₃(01-12), with [201] along [20-2-1], in 53.0 Å² and 160 atoms; the film is strained by +4.3% and −1.4% in the plane and −0.5% along its normal", "values": {"electron_barrier_eV": 1.46, "hole_barrier_eV": 3.08, "work_of_separation_J_per_m2": 3.47, "shortest_distance_across_A": 2.15, "interface_dipole_eV": 0.47}, "standard_errors": {}, "definitions": {"electron_barrier_eV": "The substrate's conduction edge less the Fermi level.", "hole_barrier_eV": "The Fermi level less the substrate's valence edge.", "work_of_separation_J_per_m2": "The energy to part the interface into two relaxed slabs, with the film still strained.", "shortest_distance_across_A": "The shortest distance between an atom of the substrate and one of the film.", "interface_dipole_eV": "How far joining raises the film's levels against the substrate's, from where a common vacuum level puts them."}, "search": ["the learned potential PET-MAD, with D3's dispersion, relaxed 32 placings of 2 pairs of endings, and has a work of separation of 3.08 J/m² for this one", "Cr₂O₃ ends, before relaxing and in one cell of its face, in O₂, Cr₂ at 0.4 Å, O₂ at 1.1 Å, Cr₂ at 1.8 Å", "TaB ends, before relaxing and in one cell of its face, in Ta, B at 0.7 Å, B at 1.8 Å, Ta at 2.5 Å", "the potential has no spin, and was given Ga in place of Cr"], "other_endings": ["in the same DFT with TaB ending in B, Ta at 0.7 Å, Ta at 2.5 Å, which ranks 1.12 J/m² behind: electron barrier 1.71 eV, hole barrier 2.84 eV, dipole +0.89 eV and work of separation 2.25 J/m², with a bare work function of 4.93 eV for TaB and B–O nearest across (its joined cell's furthest atom, of B, moved 0.32 Å)"], "bonding": "shortest distance across 2.15 Å (Ta–O, the film's atom first); contacts within 1.17 times their covalent radii and 0.7 Å of both atoms' shortest: Ta–O 13.2 per nm² at 2.15–2.48 Å, Ta–Cr 9.4 per nm² at 2.56–3.01 Å", "magnetism": ["bulk Cr₂O₃ is antiferromagnetic, with 2.8 µB on Cr, which came lowest from 10 collinear starts in VASP's r²SCAN before it was relaxed, by 23 meV for each magnetic atom; longer and non-collinear orders weren't tried, and the real crystal's may differ", "in our DFT code's spheres, which differ from VASP's, its magnetic atoms nearest the interface have 2.4 µB on Cr, against 2.3 µB on Cr at the bare face; inside the slab they have 2.3 to 2.4 µB on Cr", "Cr₂O₃'s cells are counted as magnetic ones, and its slab's moments needn't cancel", "with spins started as in the bulk, the joined cell has 5.6 µB, and its parts 0.0"], "moments_of_the_structures_atoms_bohr_magnetons": [-0.02, -0.02, -2.3, -2.3, -0.02, -0.02, 2.3, 2.3, 0.01, 0.01, -0.0, -0.0, -2.29, -2.29, 0.0, 0.0, 2.35, 2.35, 0.0, 0.0, -0.0, -0.0, -2.34, -2.34, 0.0, 0.0, 2.34, 2.34, 0.0, 0.0, 0.0, 0.0, -2.33, -2.33, -0.0, -0.0, 2.32, 2.33, 0.0, -0.0, 0.01, 0.01, -2.32, -2.31, 0.01, 0.02, 2.42, 2.37, 0.02, -0.0, -0.02, -0.02, -2.3, -2.3, -0.02, -0.02, 2.3, 2.3, 0.01, 0.01, -0.0, -0.0, -2.29, -2.29, 0.0, 0.0, 2.35, 2.35, 0.0, 0.0, -0.0, -0.0, -2.34, -2.34, 0.0, 0.0, 2.34, 2.34, 0.0, 0.0, -0.0, 0.0, -2.33, -2.34, -0.0, -0.0, 2.33, 2.31, 0.0, 0.0, 0.01, 0.02, -2.29, -2.32, 0.02, -0.0, 2.35, 2.45, -0.01, 0.03, 0.41, -0.0, -0.01, 0.04, 0.03, -0.0, -0.0, 0.01, -0.01, 0.01, 0.01, -0.08, 0.41, -0.0, -0.01, 0.04, 0.02, -0.0, -0.0, 0.01, -0.0, 0.0, 0.01, -0.14, 0.41, -0.0, -0.01, 0.05, 0.03, -0.0, -0.0, 0.0, -0.01, 0.0, 0.01, -0.08, 0.41, -0.0, -0.01, 0.05, 0.02, -0.0, -0.0, 0.01, -0.02, 0.01, 0.01, -0.11, 0.41, -0.0, -0.01, 0.04, 0.03, -0.0, -0.0, -0.0, -0.01, 0.0, 0.01, -0.08], "structure": {"cell_A": [[4.943, 5.364, 0.0], [-4.943, 5.364, 0.0], [0.0, 0.0, 43.2]], "symbols": "O O Cr Cr O O Cr Cr O O O O Cr Cr O O Cr Cr O O O O Cr Cr O O Cr Cr O O O O Cr Cr O O Cr Cr O O O O Cr Cr O O Cr Cr O O O O Cr Cr O O Cr Cr O O O O Cr Cr O O Cr Cr O O O O Cr Cr O O Cr Cr O O O O Cr Cr O O Cr Cr O O O O Cr Cr O O Cr Cr O O Ta B B Ta Ta B B Ta Ta B B Ta Ta B B Ta Ta B B Ta Ta B B Ta Ta B B Ta Ta B B Ta Ta B B Ta Ta B B Ta Ta B B Ta Ta B B Ta Ta B B Ta Ta B B Ta Ta B B Ta", "substrate_atoms": 100, "positions_from_the_learned_potential_A": [[-3.21, 6.52, 6.72], [0.75, 3.84, 6.72], [0.16, 5.62, 7.14], [2.32, 2.94, 7.14], [-0.96, 7.12, 7.7], [3.43, 4.44, 7.7], [-2.44, 5.94, 8.51], [-0.03, 8.62, 8.51], [0.77, 5.18, 8.95], [1.7, 2.5, 8.95], [-0.76, 8.77, 10.29], [-1.71, 6.09, 10.29], [-2.47, 8.0, 10.69], [0.0, 10.68, 10.69], [1.52, 4.1, 11.44], [0.95, 1.42, 11.44], [-0.0, 8.34, 12.15], [-2.47, 5.66, 12.15], [-1.71, 7.48, 12.56], [4.18, 4.8, 12.56], [-3.23, 5.67, 13.95], [0.76, 2.99, 13.95], [-0.0, 10.18, 14.37], [-2.47, 7.5, 14.37], [-0.95, 6.38, 15.07], [-1.52, 9.06, 15.07], [2.47, 5.26, 15.77], [-0.0, 7.94, 15.77], [0.76, 4.39, 16.18], [-3.23, 7.08, 16.18], [-0.76, 7.95, 17.58], [3.23, 5.27, 17.58], [-2.47, 7.09, 17.99], [-0.0, 9.77, 17.99], [1.52, 3.24, 18.77], [-3.98, 5.91, 18.76], [-0.01, 7.42, 19.47], [2.49, 4.74, 19.47], [-1.71, 6.62, 19.81], [-0.75, 9.32, 19.83], [1.72, 4.93, 21.41], [0.73, 2.24, 21.26], [0.05, 9.48, 21.57], [-2.58, 6.77, 21.5], [-1.02, 5.51, 22.2], [-1.54, 8.27, 22.16], [2.68, 4.45, 23.14], [-0.31, 7.01, 23.0], [0.57, 3.62, 23.8], [-3.21, 6.66, 23.74], [1.73, 6.52, 6.72], [0.75, 9.2, 6.72], [0.16, 0.25, 7.14], [-2.62, 2.94, 7.14], [-0.96, 1.76, 7.7], [-1.51, 4.44, 7.7], [2.51, 5.94, 8.51], [-0.03, 3.26, 8.51], [-4.17, 5.18, 8.95], [1.7, 7.86, 8.95], [-0.76, 3.41, 10.29], [3.24, 6.09, 10.29], [2.47, 8.0, 10.69], [0.0, 5.32, 10.69], [-3.42, 4.1, 11.44], [0.95, 6.78, 11.44], [-0.0, 2.98, 12.15], [2.47, 5.66, 12.15], [-1.71, 2.12, 12.56], [-0.76, 4.8, 12.56], [1.71, 5.67, 13.95], [0.76, 8.36, 13.95], [-0.0, 4.81, 14.37], [2.47, 7.5, 14.37], [3.99, 6.38, 15.07], [-1.52, 3.69, 15.07], [-2.47, 5.26, 15.77], [-0.0, 2.57, 15.77], [0.76, 9.76, 16.18], [1.71, 7.08, 16.18], [-0.76, 2.59, 17.58], [-1.71, 5.27, 17.58], [2.47, 7.09, 17.99], [-0.0, 4.41, 17.99], [1.51, 8.59, 18.78], [0.96, 5.91, 18.8], [-0.01, 2.05, 19.45], [-2.47, 4.73, 19.45], [3.22, 6.62, 19.83], [-0.77, 3.94, 19.8], [-3.22, 4.9, 21.3], [0.75, 7.58, 21.34], [0.03, 4.06, 21.51], [2.47, 6.81, 21.57], [4.01, 5.61, 22.27], [-1.45, 2.88, 22.27], [-2.28, 4.29, 23.18], [-0.14, 1.72, 23.38], [0.82, 9.22, 23.69], [1.95, 6.65, 23.83], [1.82, 6.78, 36.48], [-0.16, 5.7, 35.76], [1.33, 5.17, 34.77], [-0.65, 4.1, 34.02], [1.33, 5.17, 32.21], [-0.65, 4.1, 31.49], [1.82, 6.78, 30.45], [-0.16, 5.71, 29.73], [1.82, 6.78, 27.94], [-0.16, 5.72, 27.16], [1.3, 5.15, 26.28], [-0.62, 4.08, 25.39], [0.83, 3.56, 36.48], [-1.15, 2.49, 35.76], [0.34, 1.95, 34.77], [3.31, 6.24, 34.02], [0.34, 1.95, 32.21], [3.3, 6.24, 31.49], [0.83, 3.56, 30.45], [-1.14, 2.49, 29.73], [0.84, 3.54, 27.93], [-1.15, 2.48, 27.19], [0.31, 1.93, 26.25], [3.19, 6.22, 25.38], [-0.16, 0.34, 36.48], [2.81, 4.63, 35.76], [-0.65, 9.46, 34.77], [2.32, 3.02, 34.02], [-0.65, 9.46, 32.21], [2.31, 3.03, 31.49], [-0.16, 0.34, 30.45], [2.81, 4.63, 29.73], [-0.15, 0.33, 27.91], [2.8, 4.61, 27.18], [-0.68, 9.45, 26.21], [2.24, 2.94, 25.28], [-1.15, 7.85, 36.48], [-3.12, 6.78, 35.76], [-1.64, 6.24, 34.77], [-3.62, 5.17, 34.02], [-1.64, 6.24, 32.21], [-3.62, 5.17, 31.49], [-1.14, 7.85, 30.45], [-3.12, 6.78, 29.73], [-1.14, 7.85, 27.91], [-3.12, 6.78, 27.17], [-1.6, 6.25, 26.19], [-3.61, 5.18, 25.3], [-2.13, 4.63, 36.48], [0.83, 8.92, 35.76], [-2.63, 3.02, 34.77], [0.34, 7.31, 34.02], [-2.63, 3.03, 32.21], [0.34, 7.32, 31.49], [-2.13, 4.63, 30.45], [0.83, 8.93, 29.73], [-2.14, 4.66, 27.92], [0.83, 8.93, 27.19], [-2.6, 3.05, 26.27], [0.47, 7.42, 25.32]], "relaxed_positions_A": [[-3.21, 6.52, 6.72], [0.75, 3.84, 6.72], [0.16, 5.62, 7.14], [2.32, 2.94, 7.14], [-0.96, 7.12, 7.7], [3.43, 4.44, 7.7], [-2.44, 5.94, 8.51], [-0.03, 8.62, 8.51], [0.77, 5.18, 8.95], [1.7, 2.5, 8.95], [-0.76, 8.77, 10.29], [-1.71, 6.09, 10.29], [-2.47, 8.0, 10.69], [0.0, 10.68, 10.69], [1.52, 4.1, 11.44], [0.95, 1.42, 11.44], [0.0, 8.34, 12.15], [-2.47, 5.66, 12.15], [-1.71, 7.48, 12.56], [4.18, 4.8, 12.56], [-3.23, 5.67, 13.95], [0.76, 2.99, 13.95], [0.0, 10.18, 14.37], [-2.47, 7.5, 14.37], [-0.95, 6.38, 15.07], [-1.52, 9.06, 15.07], [2.47, 5.26, 15.77], [0.0, 7.94, 15.77], [0.76, 4.39, 16.18], [-3.23, 7.08, 16.18], [-0.76, 7.95, 17.58], [3.23, 5.27, 17.58], [-2.47, 7.09, 17.99], [0.0, 9.77, 17.99], [1.52, 3.28, 18.68], [-3.99, 5.97, 18.68], [0.01, 7.54, 19.38], [2.46, 4.84, 19.39], [-1.71, 6.66, 19.81], [-0.76, 9.35, 19.81], [1.65, 4.85, 21.16], [0.8, 2.13, 21.18], [0.03, 9.35, 21.61], [-2.46, 6.61, 21.61], [-0.87, 5.52, 22.28], [-1.54, 8.19, 22.32], [2.39, 4.34, 23.01], [-0.01, 7.15, 22.94], [0.74, 3.36, 23.61], [-3.16, 6.18, 23.58], [1.73, 6.52, 6.72], [0.75, 9.2, 6.72], [0.16, 0.25, 7.14], [-2.62, 2.94, 7.14], [-0.96, 1.76, 7.7], [-1.51, 4.44, 7.7], [2.51, 5.94, 8.51], [-0.03, 3.26, 8.51], [-4.17, 5.18, 8.95], [1.7, 7.86, 8.95], [-0.76, 3.41, 10.29], [3.24, 6.09, 10.29], [2.47, 8.0, 10.69], [0.0, 5.32, 10.69], [-3.42, 4.1, 11.44], [0.95, 6.78, 11.44], [0.0, 2.98, 12.15], [2.47, 5.66, 12.15], [-1.71, 2.12, 12.56], [-0.76, 4.8, 12.56], [1.71, 5.67, 13.95], [0.76, 8.36, 13.95], [0.0, 4.81, 14.37], [2.47, 7.5, 14.37], [3.99, 6.38, 15.07], [-1.52, 3.69, 15.07], [-2.47, 5.26, 15.77], [0.0, 2.57, 15.77], [0.76, 9.76, 16.18], [1.71, 7.08, 16.18], [-0.76, 2.59, 17.58], [-1.71, 5.27, 17.58], [2.47, 7.09, 17.99], [0.0, 4.41, 17.99], [1.52, 8.65, 18.67], [0.95, 5.97, 18.68], [0.01, 2.16, 19.4], [-2.47, 4.85, 19.38], [3.23, 6.65, 19.83], [-0.76, 3.97, 19.82], [-3.24, 4.86, 21.15], [0.82, 7.57, 21.13], [0.02, 3.91, 21.6], [2.44, 6.62, 21.61], [3.92, 5.46, 22.37], [-1.48, 2.77, 22.3], [-2.33, 4.37, 22.95], [-0.04, 1.61, 23.09], [0.87, 8.95, 23.4], [1.66, 6.13, 23.62], [1.86, 6.14, 36.39], [-0.12, 5.07, 35.68], [1.37, 4.53, 34.68], [-0.61, 3.46, 33.93], [1.37, 4.54, 32.13], [-0.61, 3.46, 31.41], [1.86, 6.15, 30.37], [-0.11, 5.07, 29.65], [1.86, 6.14, 27.84], [-0.13, 5.04, 27.1], [1.37, 4.5, 26.16], [-0.6, 3.42, 25.28], [0.87, 2.93, 36.39], [-1.11, 1.85, 35.68], [0.38, 1.32, 34.68], [3.35, 5.61, 33.93], [0.38, 1.32, 32.13], [3.34, 5.61, 31.41], [0.87, 2.93, 30.37], [-1.1, 1.86, 29.64], [0.88, 2.92, 27.81], [-1.11, 1.86, 27.06], [0.38, 1.31, 26.11], [3.26, 5.68, 25.25], [-0.12, -0.29, 36.39], [2.85, 4.0, 35.68], [-0.61, 8.83, 34.68], [2.36, 2.39, 33.93], [-0.61, 8.83, 32.13], [2.36, 2.39, 31.41], [-0.12, -0.29, 30.37], [2.85, 4.0, 29.64], [-0.11, -0.28, 27.8], [2.86, 4.01, 27.06], [-0.63, 8.83, 26.08], [2.39, 2.37, 25.18], [-1.11, 7.22, 36.39], [-3.08, 6.14, 35.68], [-1.6, 5.61, 34.68], [-3.57, 4.53, 33.93], [-1.6, 5.61, 32.13], [-3.58, 4.54, 31.41], [-1.1, 7.22, 30.37], [-3.08, 6.14, 29.64], [-1.11, 7.23, 27.82], [-3.07, 6.17, 27.04], [-1.57, 5.61, 26.1], [-3.6, 4.57, 25.25], [-2.09, 4.0, 36.39], [0.87, 8.29, 35.68], [-2.59, 2.39, 34.68], [0.38, 6.68, 33.93], [-2.59, 2.39, 32.13], [0.38, 6.68, 31.41], [-2.09, 4.0, 30.37], [0.87, 8.29, 29.64], [-2.11, 4.02, 27.81], [0.86, 8.3, 27.06], [-2.58, 2.44, 26.13], [0.46, 6.61, 25.4]], "largest_force_eV_per_A": 0.066}, "run_times": ["structure search with the learned potential PET-MAD and D3 (160 atoms): 274 s on 16 vCPUs (Intel Xeon).", "r²SCAN+rVV10 potentials and edges of a bulk crystal in our DFT code (10 atoms): 21 s on 16 vCPUs (AMD EPYC).", "HSE06 band edges of a bulk crystal in our DFT code (10 atoms): 43 s on 16 vCPUs (Intel Xeon).", "r²SCAN+rVV10 relaxation of a slab in our DFT code, 6 runs (60 to 160 atoms): 37 to 2,562 s each on 16 vCPUs (AMD EPYC).", "r²SCAN+rVV10 single point of a slab in our DFT code, 2 runs (160 atoms): 298 to 414 s each on 60 vCPUs (AMD EPYC, Intel Xeon).", "r²SCAN+rVV10 single point of a slab in our DFT code, 3 runs (60 to 100 atoms): 35 to 112 s each on 16 vCPUs (AMD EPYC, Intel Xeon)."]}